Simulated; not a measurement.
{"formula": "HfPd6Ga", "space_group": "P4/mmm", "property": "Bader charges", "method": {"name": "r²SCAN, with Bader's analysis of the density", "program": "our DFT code", "known_error": "In our tests on over 100 crystals, our DFT code's and VASP's mean charges of an element differed by 0.01 e in the median, and by about 0.3 e at most, in perchlorates, where our DFT code's match a calculation with all the electrons."}, "notes": ["Sites are numbered by element in the order of the structure's list, and are given only where an element's atoms differ by 0.05 e or more.", "A Bader charge is not an oxidation state: in a salt it's usually smaller, and in an alloy it also counts how the atoms share the space.", "Our own script averages the atoms' charges, and gives any maximum of the density on a bond between two like atoms of a non-metal or metalloid to those atoms.", "Electrons between the atoms, as in an electride, count as an atom's unless the density has a maximum there.", "The values leave out spin–orbit coupling."], "caution": "The crystal's structure or ground state is in some doubt; see the notes after the results.", "structure": {"cell": {"a": 3.958, "c": 7.783}, "sites": [["Hf", "1a", 0, 0, 0], ["Pd", "1c", 0.5, 0.5, 0], ["Pd", "1d", 0.5, 0.5, 0.5], ["Pd", "4i", 0, 0.5, 0.2546], ["Ga", "1b", 0, 0, 0.5]], "relaxed_in": "r²SCAN", "starting_structure": "a guess, made by putting other elements into another crystal's structure, and relaxing or resizing it with learned potentials"}, "values": {"mean_charges_e": {"Hf": 1.87, "Pd": -0.42, "Ga": 0.65}, "charges_of_unlike_sites_e": {"Pd1": -0.56, "Pd2": -0.25, "Pd3": -0.43}, "mean_basin_volumes_Å3": {"Hf": 12.2, "Pd": 16.2, "Ga": 12.3}}, "ground_state": {"method": "r²SCAN", "program": "our DFT code", "energy_above_hull_meV_per_atom": 1, "magnetic_order": "none"}, "notes_on_the_results": {"notes": ["The remaining notes are on the crystal's structure and ground state.", "Learned potentials relaxed some other structures of this formula and put them higher, and DFT didn't calculate them, so one may still be lower."]}, "run_times": {"this_property": ["Our DFT code, r²SCAN single point with Bader charges (8 atoms, 810 k-points): 27 s on 4 vCPUs (AMD EPYC)."]}}